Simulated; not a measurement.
{"formula": "ScHfIr", "space_group": "Pnma", "property": "plasma frequency and Fermi velocity", "method": {"name": "r²SCAN", "program": "The DFT code and BoltzTraP2 26.3.1", "known_error": "In our tests on 28 metals, its plasma frequencies missed the measured ones by 13% in the median and were mostly too high, most of all in the magnets Fe and FeSn, at 1.7 and 2.6 times the measured."}, "notes": ["BoltzTraP2 interpolated the bands from 390 irreducible k-points. The sums over the Fermi surface are at 300 K, without spin–orbit coupling. The plasma frequency is Drude's, unscreened. All electrons are taken to have one mean free path λ, which isn't calculated. Correlations that make electrons heavier are left out."], "structure": {"cell": {"a": 6.654, "b": 4.494, "c": 8.03}, "sites": [["Sc", "4c", 0.011, 0.25, 0.1759], ["Hf", "4c", 0.1473, 0.25, 0.5788], ["Ir", "4c", 0.253, 0.25, 0.9116]], "relaxed_in": "r²SCAN", "starting_structure": "a guess, made by putting other elements into another crystal's structure, and relaxing or resizing it with learned potentials"}, "values": {"plasma_frequency_eV": 2.79, "rms_fermi_velocity_1e5_m_per_s": 2.57, "resistivity_times_mean_free_path_1e-16_ohm_m2": 17.3, "lowest_plasma_frequency_eV": 2.15, "highest_plasma_frequency_eV": 3.5, "resistivity_times_mean_free_path_along_best_axis_1e-16_ohm_m2": 11.5, "resistivity_times_mean_free_path_along_worst_axis_1e-16_ohm_m2": 25.7}, "ground_state": {"method": "r²SCAN", "program": "dft", "energy_above_hull_meV_per_atom": 0, "magnetic_order": "none"}, "notes_on_the_results": {"notes": ["The plasma frequency is 3.50 eV along b, 2.55 along c and 2.15 along a, with a root mean square of 2.79. On their own k-mesh, these sums have 0.90 states per eV and atom at the Fermi level.", "The resistivity times λ is 11.5 × 10⁻¹⁶ Ω m² along b, 21.0 along c and 25.7 along a, with a harmonic mean of 17.3."]}, "run_times": {"this_property": ["r²SCAN single point with band energies, 5 runs (12 atoms, 200 k-points): from 14 s (bands at 69 k-points) to 25 s (bands at 320 k-points) on 16 vCPUs (AMD EPYC), summing to 1.7 min.", "BoltzTraP2, band interpolation and Boltzmann transport, 3 runs (12 atoms, 8 bands): from 4 s (69 irreducible k-points) to 5 s (390 irreducible k-points) on 4 vCPUs (AMD EPYC), summing to 13 s.", "Together these used 29 vCPU-minutes."]}}